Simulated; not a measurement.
{"material": "amorphous Si₆₅Mg₃₅ oxide", "family": "silicate, aluminate and oxynitride glasses", "design": {"Al": 0, "Mg": 35, "Sr": 0, "La": 0, "Y": 0, "Sc": 0, "Ta": 0, "Ti": 0, "nitrogen": 0}, "nominal_atomic_percent": {"Si": 24.53, "Mg": 13.21, "O": 62.26}, "method": "One small cell of this glass, which a learned potential quenched from the melt. r²SCAN in the DFT code relaxed the atoms without spin, in a cell whose volume the potential had set, and HSE06 was run on the result. A gap lies between a cell's highest filled and lowest empty levels at Γ, so tail and defect states count. The formation energy is from the elements' crystals and O₂ and N₂ molecules, with no correction. The quench is many orders of magnitude faster than any real melt's, and the glass has no hydrogen or pores, so a deposited film may be denser or lighter. This composition may crystallise or unmix when it is really melted.", "check_against_measurements": "None of these values has been checked against measurements.", "atoms_in_the_cell": {"Mg": 11, "O": 51, "Si": 20}, "shows_crystalline_order": false, "formation_energy_ev_per_atom": -2.907, "r2scan_gap_ev": 3.993, "hse06_gap_ev": 5.077, "relaxation": {"converged": true, "steps": 5, "energy_change_ev": -0.086, "largest_force_left_ev_per_angstrom": 0.038}, "structure_from_the_learned_potential": {"cubic_cell_side_angstrom": 10.362, "positions_angstrom": {"Mg": [[3.391, 4.641, 8.5], [8.485, 1.478, 4.665], [10.326, 8.874, 5.4], [5.694, 10.239, 3.493], [1.239, 2.342, 9.488], [3.343, 7.395, 8.503], [9.878, 9.781, 2.118], [7.374, 7.702, 2.275], [1.785, 8.24, 0.421], [2.924, 9.443, 3.235], [6.084, 2.964, 9.335]], "O": [[6.98, 5.664, 0.271], [10.104, 8.352, 3.469], [7.927, 6.708, 8.429], [0.155, 2.189, 5.767], [3.543, 8.789, 10.076], [9.474, 4.0, 4.301], [8.045, 6.082, 3.024], [0.119, 2.048, 0.877], [4.191, 2.571, 5.447], [2.55, 2.137, 1.002], [2.349, 1.905, 7.28], [9.893, 8.614, 7.862], [7.79, 1.661, 0.576], [0.267, 5.74, 2.746], [3.378, 4.177, 2.344], [9.599, 5.393, 9.908], [6.307, 9.105, 6.359], [1.617, 4.399, 5.289], [0.298, 9.504, 10.349], [4.24, 9.775, 4.74], [1.196, 2.701, 3.314], [4.699, 0.608, 7.105], [2.925, 5.871, 7.009], [8.034, 9.427, 1.349], [8.537, 7.613, 5.975], [10.287, 6.065, 7.506], [5.854, 7.867, 0.6], [1.386, 6.99, 4.89], [4.438, 5.956, 9.635], [4.518, 3.078, 8.064], [5.078, 6.059, 2.045], [8.368, 10.238, 9.187], [6.968, 8.745, 3.886], [1.449, 4.205, 8.964], [4.517, 9.613, 2.046], [0.311, 0.815, 8.21], [2.007, 7.792, 2.357], [5.543, 4.124, 3.837], [1.58, 6.791, 9.471], [8.674, 10.073, 5.429], [7.573, 3.987, 8.737], [4.985, 3.124, 0.488], [3.646, 5.88, 4.379], [3.851, 8.468, 7.086], [6.519, 1.607, 4.364], [9.115, 1.274, 2.826], [5.91, 10.317, 10.263], [1.419, 0.191, 2.448], [4.453, 1.91, 2.882], [1.289, 10.166, 5.84], [8.796, 3.815, 1.856]], "Si": [[1.318, 1.725, 2.039], [1.038, 1.094, 6.686], [8.026, 5.353, 9.403], [5.478, 6.266, 0.461], [8.952, 2.258, 1.563], [3.982, 2.026, 6.969], [5.233, 2.568, 4.199], [2.43, 5.811, 5.491], [4.859, 9.195, 0.538], [4.409, 5.119, 3.18], [0.847, 7.166, 3.299], [4.693, 9.515, 6.297], [0.59, 5.603, 8.984], [0.574, 3.372, 4.663], [3.938, 2.837, 1.6], [7.509, 0.058, 0.195], [9.114, 7.205, 7.465], [7.566, 8.886, 5.381], [9.152, 4.99, 2.965], [9.929, 9.842, 8.954]]}}, "structure_relaxed_by_dft": {"cubic_cell_side_angstrom": 10.362, "positions_angstrom": {"Mg": [[3.392, 4.654, 8.485], [8.455, 1.464, 4.711], [10.277, 8.875, 5.421], [5.687, 10.253, 3.502], [1.187, 2.363, 9.511], [3.358, 7.409, 8.479], [9.901, 9.785, 2.144], [7.37, 7.738, 2.319], [1.815, 8.216, 0.415], [2.956, 9.416, 3.237], [6.047, 3.012, 9.284]], "O": [[6.971, 5.605, 0.248], [10.105, 8.349, 3.487], [7.91, 6.677, 8.418], [0.135, 2.197, 5.769], [3.569, 8.781, 10.062], [9.477, 4.042, 4.319], [8.032, 6.092, 3.015], [0.108, 2.018, 0.899], [4.19, 2.602, 5.413], [2.541, 2.136, 1.008], [2.347, 1.906, 7.225], [9.877, 8.611, 7.872], [7.788, 1.657, 0.633], [0.261, 5.759, 2.742], [3.388, 4.172, 2.341], [9.6, 5.387, 9.893], [6.254, 9.057, 6.389], [1.642, 4.393, 5.276], [0.317, 9.477, 10.342], [4.239, 9.787, 4.735], [1.19, 2.702, 3.325], [4.712, 0.634, 7.073], [2.94, 5.873, 6.996], [8.07, 9.427, 1.366], [8.539, 7.611, 5.975], [10.276, 6.071, 7.505], [5.898, 7.854, 0.579], [1.403, 6.987, 4.89], [4.446, 5.956, 9.618], [4.499, 3.098, 8.024], [5.076, 6.065, 2.024], [8.392, 10.268, 9.211], [6.977, 8.78, 3.916], [1.445, 4.204, 8.951], [4.549, 9.584, 2.042], [0.326, 0.816, 8.219], [2.012, 7.791, 2.362], [5.563, 4.121, 3.789], [1.59, 6.785, 9.453], [8.632, 10.078, 5.509], [7.61, 3.942, 8.728], [4.971, 3.104, 0.459], [3.667, 5.88, 4.362], [3.725, 8.536, 7.058], [6.512, 1.613, 4.375], [9.12, 1.272, 2.883], [5.935, 10.307, 10.272], [1.431, 0.187, 2.462], [4.482, 1.896, 2.858], [1.248, 10.158, 5.839], [8.819, 3.819, 1.876]], "Si": [[1.323, 1.719, 2.056], [1.031, 1.091, 6.678], [8.023, 5.319, 9.387], [5.495, 6.256, 0.44], [8.947, 2.25, 1.614], [3.98, 2.042, 6.925], [5.24, 2.579, 4.178], [2.454, 5.811, 5.476], [4.886, 9.171, 0.527], [4.424, 5.12, 3.159], [0.853, 7.172, 3.309], [4.656, 9.524, 6.297], [0.592, 5.608, 8.974], [0.568, 3.385, 4.673], [3.943, 2.831, 1.594], [7.529, 0.058, 0.219], [9.094, 7.198, 7.467], [7.529, 8.883, 5.429], [9.154, 5.012, 2.974], [9.935, 9.832, 8.962]]}}, "run_times": ["a learned potential's quench at 7 K/ps in LAMMPS, 4 melts to a run, 4 runs (400 atoms): 3,318 to 5,783 s each on 4 vCPUs (AMD EPYC, Intel Xeon).", "a learned potential's quench of 6 small cells in LAMMPS (82 atoms): 299 s on 4 vCPUs (AMD EPYC).", "r²SCAN relaxation, 6 runs (80 to 82 atoms): 14 to 59 s each on 16 vCPUs (AMD EPYC, Intel Xeon).", "r²SCAN single point, 6 runs (80 to 82 atoms): 4 to 10 s each on 16 vCPUs (AMD EPYC).", "HSE06 single point, 6 runs (80 to 82 atoms): 12 to 22 s each on 16 vCPUs (AMD EPYC)."]}